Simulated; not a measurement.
{"reaction": "Ni(Me-amd)2 + CH3 → Ni(CH3NC(CH3)NCH2)(Me-amd) + CH4", "what": "Abstraction in the gas: CH3 takes H from C.", "abbreviations": {"Me-amd": "N,N'-dimethylacetamidinate, C4H9N2"}, "about": "One reaction of two uncharged molecules in the gas. The first is a precursor for atomic layer or chemical vapour deposition, a fragment of one or the product of its earlier exchanges, and the other a co-reactant, etchant, by-product or radical that it may meet. Such reactions run where doses overlap, and are only analogues of those on a surface. The reaction was listed by rule, so the same pair may react faster in another way, and its molecules may never have been made. Each is taken as a monomer, though some, such as BH3 and many of Al's, dimerise. Formulas show which atoms are joined, and no multiple bonds.", "method": {"program": "PySCF 2.15.1, in Gaussian basis sets with density fitting. Elements beyond Kr have scalar-relativistic core potentials, and lighter ones no relativity.", "search": "The learned potential OrbMol-v2 searched each molecule's shapes, conformers and spins. It sought the path from random guesses with the bonds half made, and by drawing the free molecules together, and followed each saddle down on both sides. Isomers of one complex are taken to interconvert freely.", "structures": "The lowest few forms of each molecule and the lowest path's saddles were relaxed in ωB97X-D3(BJ), in def2-TZVP with def2-SVP on C and H. So were that path's intermediates, and the reactants' complex and the deepest one where the potential binds them by over 34 kJ/mol, in one whole spin. That functional also gave the harmonic vibrations (by finite differences), the dipoles, the Mayer bond orders and the Hirshfeld charges, whose free atoms are spherical, spin-restricted Hartree–Fock ones.", "energies": "Single points on those structures in def2-TZVPD, with no counterpoise correction. ωB97M-V is the main method, and each molecule has the spin that is lowest in it. Open shells are unrestricted, and so is a singlet saddle, pair's complex or molecule with a partly filled d shell, where ωB97X-D3(BJ) finds that lower. Those states were tested for stability only in that functional, from which the others start. The d⁰ molecules of Cr, Ru and Os were tested too, unless a doubt says otherwise, but are taken as open shells only where all four functionals prefer that by 8 kJ/mol or more, since exact exchange favours it. Other singlet molecules are restricted and untested. r²SCAN has no exact exchange, and usually puts barriers too low. Spin–orbit coupling is left out, but for the levels of free O, OH and halogen atoms, which are from separate first-order PBE0 runs in our DFT code.", "thermal_terms": "Ideal gases at 1 bar, of rigid rotors with unscaled harmonic vibrations, each in one conformer. The entropy of modes under about 100 cm⁻¹ is damped by Grimme's formula. All the methods share these terms.", "rates": "Transition-state theory from the free reactants over each saddle, with Eckart's tunnelling. That is in series with their meeting, as hard spheres 5 Å across, and with the products' parting, by detailed balance with such a meeting (or for a single product, with its falling apart at kT/h). They're forward rates, in the limit of high pressure, with any complex in a steady state. An error of 10 kJ/mol changes one eightfold at 300 °C. The shared entropies' error can be tenfold too, and isn't in the spread."}, "known_errors": ["Against measurements on small molecules, ωB97M-V missed three of our five marks. Its reaction enthalpies are off by 7 kJ/mol on average (8%) in 27 cases with no transition metal, which passed, and by 20 (24%) in 14 with one, which missed. Its 16 rates of abstraction are off threefold on average, which passed. Its 12 other rates are off twentyfold, and their changes between like cases by 106%, which missed. The worst are its only two of transition metals: Ti(NMe2)4 with NH3 is ten million times too slow, for no known reason, and Fe(CO)4 with H2, which changes spin, 20,000 times too fast. Its 20 activation energies are off by 7 kJ/mol (42%), which missed. In that order CCSD(T), which lacks that Ti case, is off by 6%, 16%, elevenfold, eightfold and 21%. Four more cases have no calculated rate. Nearly all the rates are of silanes and germanes, and none is of Mo, W, Ru, Rh or Ir, nor of an exchange between centres, a silylation, an addition to an oxo or a transfer of O.", "In 47 random cases with a rate, most of them small, a separate search from other random starts gave one over ten times higher in 1 (2%), by 300,000 times, and over ten times lower in 2.", "DFT refines only the potential's lowest saddle for a stage, unless that fails. "], "molecules": {"Ni(Me-amd)2": {"spin": "singlet", "other_spins_over_it_kJ_mol": {"triplet": {"ωB97M-V": 24.0, "PW6B95-D3(BJ)": 24.0, "PBE0-D3(BJ)": 18.0, "r²SCAN-D4": 35.5}}, "reacting_bonds": ["C–H 1.11 Å, order 0.95"], "charges_e": ["Ni +0.18", "C -0.07"], "dipole_D": 0.03, "symmetry_number": 2}, "CH3": {"spin": "doublet", "dipole_D": 0.0, "symmetry_number": 6}, "Ni(CH3NC(CH3)NCH2)(Me-amd)": {"spin": "doublet", "other_spins_over_it_kJ_mol": {"quartet": {"ωB97M-V": 36.3, "PW6B95-D3(BJ)": 34.2, "PBE0-D3(BJ)": 23.5, "r²SCAN-D4": 43.7}}, "charges_e": ["Ni +0.20"], "dipole_D": 2.96, "symmetry_number": 1}, "CH4": {"spin": "singlet", "reacting_bonds": ["C–H 1.10 Å, order 1.00"], "dipole_D": 0.0, "symmetry_number": 12}}, "reaction_enthalpy_at_298_K_kJ_mol": {"ωB97M-V": -96.8, "PW6B95-D3(BJ)": -102.2, "PBE0-D3(BJ)": -91.9, "r²SCAN-D4": -87.7, "range": "14.5 kJ/mol, 15% of their mean size", "signs": "agree"}, "of_which_zero_point_kJ_mol": 5.6, "reaction_entropy_at_298_K_J_mol_K": 5.6, "ωB97M-V_reaction_free_energy_at_1_bar_kJ_mol": {"100 °C": -99.1, "200 °C": -99.8, "300 °C": -100.5, "400 °C": -101.1}, "paths": [{"whole_spin": "doublet", "tries": 224, "path": "The lowest found. A lower one may exist.", "stages": [{"saddle_between": "the reactants' complex and the products' complex, by descents on the potential, whose saddle is like this one", "imaginary_mode_cm-1": "1431i", "enthalpy_over_the_free_reactants_at_298_K_kJ_mol": {"ωB97M-V": 31.8, "PW6B95-D3(BJ)": 15.2, "PBE0-D3(BJ)": 10.2, "r²SCAN-D4": 11.0, "range": "21.6 kJ/mol, 127% of their mean size", "signs": "agree"}, "of_which_zero_point_kJ_mol": -2.9, "entropy_at_298_K_J_mol_K": -128.2, "parting": ["C–H 1.26 Å, order 0.63"], "forming": ["C–H 1.49 Å, order 0.41"], "charge_on_the_first_reactants_atoms_e": 0.04, "spin_on_them": 0.42, "structure_Å": "Ni 0.00 0.00 0.00; C -2.61 -0.24 1.75; H -3.06 -1.22 1.48; H -2.02 -0.38 2.66; H -3.44 0.45 2.00; N -1.76 0.29 0.72; C -2.18 0.68 -0.48; C -3.61 0.75 -0.93; H -3.85 -0.12 -1.56; H -3.78 1.66 -1.54; H -4.30 0.76 -0.08; N -1.12 0.95 -1.24; C -1.17 1.05 -2.65; H -2.11 1.45 -3.06; H -0.30 1.59 -3.06; H -1.07 -0.11 -3.14; C 0.96 -1.93 2.31; H 1.93 -2.11 2.82; H 0.29 -1.47 3.06; H 0.54 -2.91 2.04; N 1.10 -1.03 1.19; C 1.99 -1.21 0.22; C 3.09 -2.24 0.24; H 3.82 -2.06 -0.55; H 2.66 -3.24 0.10; H 3.60 -2.23 1.22; N 1.71 -0.39 -0.78; C 2.36 -0.42 -2.07; H 3.44 -0.21 -2.00; H 1.92 0.36 -2.71; H 2.23 -1.39 -2.60; C -0.90 -1.54 -3.49; H -1.92 -1.90 -3.73; H -0.48 -1.94 -2.56; H -0.22 -1.55 -4.35"}], "lowest_complexes_found": [{"what": "the reactants' complex", "enthalpy_over_the_free_reactants_at_298_K_kJ_mol": {"ωB97M-V": -28.5, "PW6B95-D3(BJ)": -30.4, "PBE0-D3(BJ)": -37.3, "r²SCAN-D4": -59.0, "range": "30.5 kJ/mol, 79% of their mean size", "signs": "agree"}, "entropy_at_298_K_J_mol_K": -156.1, "parting": ["C–H 1.12 Å, order 0.87"], "forming": ["C–H 2.75 Å, order 0.00"], "other_bonds_between_the_two": ["Ni–C 1.91 Å, order 0.93"], "charge_on_the_first_reactants_atoms_e": 0.02, "spin_on_them": 1.05}]}], "rates": {"°C": [100, 200, 300, 400], "log10_rate_constant_cm3_per_molecule_and_s": {"ωB97M-V": [-17.0, -16.2, -15.6, -15.1], "PW6B95-D3(BJ)": [-14.8, -14.4, -14.1, -13.9], "PBE0-D3(BJ)": [-14.2, -13.9, -13.7, -13.5], "r²SCAN-D4": [-14.3, -14.0, -13.7, -13.6], "range": [2.8, 2.3, 1.9, 1.6]}, "ωB97M-V_log10_chance_per_collision": [-7.8, -7.0, -6.5, -6.0], "ωB97M-V_limited_at_300_°C_by": "a saddle", "ωB97M-V_tunnelling_factor_at_the_highest_saddle": [4.1, 2.3, 1.8, 1.5]}, "doubts": ["Some of these results are doubtful; see the notes after them."], "notes_on_the_results": {"doubts": ["Ni(CH3NC(CH3)NCH2)(Me-amd) mixes spins (⟨S²⟩ is 0.88 in ωB97M-V, for 0.75), so one determinant describes it poorly, and nothing was projected out."]}, "run_times": ["search over shapes, conformers and spins, with the learned potential OrbMol-v2, 2 runs (30 to 31 atoms): 242 to 342 s each on 16 vCPUs (AMD EPYC).", "ωB97X-D3(BJ) relaxations and vibrations, and single points in four functionals, in PySCF, 2 runs (30 to 31 atoms): 16,177 to 18,998 s each on 16 vCPUs (AMD EPYC).", "search over shapes, conformers and spins, with the learned potential OrbMol-v2, 2 runs (4 to 5 atoms): 9 to 13 s each on 4 vCPUs (AMD EPYC, Intel Xeon).", "ωB97X-D3(BJ) relaxations and vibrations, and single points in four functionals, in PySCF, 2 runs (4 to 5 atoms): 15 to 17 s each on 4 vCPUs (AMD EPYC).", "search for a reaction's path, with the learned potential OrbMol-v2, 2 runs (35 atoms): 1,297 to 1,874 s each on 16 vCPUs (AMD EPYC, Intel Xeon).", "ωB97X-D3(BJ) saddle search and vibrations, and single points in four functionals, in PySCF (35 atoms): 27,611 s on 16 vCPUs (AMD EPYC).", "ωB97X-D3(BJ) relaxation of a complex, its vibrations, and single points in four functionals, in PySCF (35 atoms): 11,431 s on 16 vCPUs (AMD EPYC)."]}